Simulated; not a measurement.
{"formula": "Y4PtInGe4", "space_group": "C2/m", "property": "Bader charges", "method": {"name": "r²SCAN, with Bader's analysis of the density", "program": "our DFT code", "known_error": "In our tests on over 100 crystals, our DFT code's and VASP's mean charges of an element differed by 0.01 e in the median, and by about 0.3 e at most, in perchlorates, where our DFT code's match a calculation with all the electrons."}, "notes": ["Sites are numbered by element in the order of the structure's list, and are given only where an element's atoms differ by 0.05 e or more.", "A Bader charge is not an oxidation state: in a salt it's usually smaller, and in an alloy it also counts how the atoms share the space.", "Our own script averages the atoms' charges, and gives any maximum of the density on a bond between two like atoms of a non-metal or metalloid to those atoms.", "Electrons between the atoms, as in an electride, count as an atom's unless the density has a maximum there.", "The values leave out spin–orbit coupling."], "caution": "The crystal's structure or ground state is in some doubt; see the notes after the results.", "values": {"mean_charges_e": {"Y": 1.61, "Pt": -1.54, "In": -0.44, "Ge": -1.12}, "charges_of_unlike_sites_e": {"Y1": 1.61, "Y2": 1.66, "Y3": 1.61, "Y4": 1.58, "In1": -0.52, "In2": -0.37, "Ge1": -1.44, "Ge2": -1.07, "Ge3": -1.68, "Ge4": -0.28}, "mean_basin_volumes_Å3": {"Y": 16.4, "Pt": 25.1, "In": 28.0, "Ge": 24.7}}, "structure": {"cell": {"a": 20.273, "b": 4.286, "c": 10.413, "beta": 105.6}, "sites": [["Y", "4i", 0.278, 0, 0.1516], ["Y", "4i", 0.3681, 0, 0.5], ["Y", "4i", 0.3724, 0, 0.8582], ["Y", "4i", 0.4622, 0, 0.2259], ["Pt", "4i", 0.2399, 0, 0.6431], ["In", "2a", 0, 0, 0], ["In", "2c", 0, 0, 0.5], ["Ge", "4i", 0.0676, 0, 0.2865], ["Ge", "4i", 0.127, 0, 0.7005], ["Ge", "4i", 0.1413, 0, 0.9547], ["Ge", "4i", 0.1996, 0, 0.3713]], "relaxed_in": "r²SCAN", "starting_structure": "a guess, made by putting other elements into another crystal's structure, and relaxing or resizing it with learned potentials"}, "ground_state": {"method": "r²SCAN", "program": "our DFT code", "energy_above_hull_meV_per_atom": 0, "magnetic_order": "ferromagnetic", "kind_of_order_is_decided_in_this_method": false}, "notes_on_the_results": {"notes": ["The remaining notes are on the crystal's structure and ground state.", "The magnetic order is undecided, since no order with opposed spins was tried. DFT often gives a metal weak moments that the real one lacks, so this one's may not be real."]}, "run_times": {"this_property": ["Our DFT code, r²SCAN single point with Bader charges (20 atoms, 192 k-points, spin-polarised): 2.7 min on 16 vCPUs (Intel Xeon)."]}}